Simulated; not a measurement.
{"material": "amorphous Si₇₃Al₁₇Ti₁₀ oxynitride with 33% N", "family": "silicate, aluminate and oxynitride glasses", "design": {"Al": 17, "Mg": 0, "Sr": 0, "La": 0, "Y": 0, "Sc": 0, "Ta": 0, "Ti": 10, "nitrogen": 33}, "nominal_atomic_percent": {"Si": 27.61, "Al": 6.43, "Ti": 3.78, "O": 41.66, "N": 20.52}, "method": "One small cell of this glass, which a learned potential quenched from the melt. r²SCAN in the DFT code relaxed the atoms without spin, in a cell whose volume the potential had set, and HSE06 was run on the result. A gap lies between a cell's highest filled and lowest empty levels at Γ, so tail and defect states count. The formation energy is from the elements' crystals and O₂ and N₂ molecules, with no correction. The quench is many orders of magnitude faster than any real melt's, and the glass has no hydrogen or pores, so a deposited film may be denser or lighter. This composition may crystallise, unmix or lose nitrogen when it is really melted.", "check_against_measurements": "None of these values has been checked against measurements.", "atoms_in_the_cell": {"Al": 6, "N": 16, "O": 33, "Si": 21, "Ti": 3}, "shows_crystalline_order": false, "formation_energy_ev_per_atom": -2.27, "r2scan_gap_ev": 2.151, "hse06_gap_ev": 3.234, "relaxation": {"converged": true, "steps": 7, "energy_change_ev": -0.201, "largest_force_left_ev_per_angstrom": 0.056}, "structure_from_the_learned_potential": {"cubic_cell_side_angstrom": 10.013, "positions_angstrom": {"Al": [[1.469, 8.164, 7.313], [1.833, 4.933, 7.287], [3.53, 9.807, 3.126], [5.486, 4.422, 6.892], [8.967, 3.155, 1.795], [4.025, 2.183, 1.091]], "N": [[0.655, 3.622, 6.617], [4.825, 9.469, 4.536], [1.563, 9.92, 7.913], [0.782, 7.293, 0.868], [2.664, 3.294, 1.523], [1.0, 1.528, 0.283], [5.699, 2.763, 1.427], [7.897, 3.569, 8.074], [9.201, 1.483, 8.034], [7.677, 3.866, 2.912], [4.232, 6.826, 4.698], [6.729, 1.424, 3.746], [6.298, 5.786, 7.898], [1.674, 6.026, 5.634], [8.718, 2.629, 5.355], [9.007, 5.998, 8.87]], "O": [[7.649, 8.073, 7.327], [4.083, 0.928, 7.053], [3.916, 1.433, 9.569], [1.857, 1.365, 5.506], [5.081, 8.079, 7.01], [0.675, 7.372, 3.542], [1.001, 4.054, 3.644], [2.778, 8.821, 6.086], [3.01, 8.213, 2.48], [6.227, 3.793, 5.379], [5.337, 5.303, 2.25], [1.604, 6.61, 8.165], [2.562, 5.868, 2.321], [7.124, 4.862, 0.394], [8.12, 7.851, 1.131], [3.67, 4.926, 6.662], [9.959, 9.549, 1.941], [1.766, 4.199, 9.041], [4.557, 0.758, 2.13], [4.998, 3.22, 7.994], [9.577, 9.298, 9.436], [8.743, 6.569, 5.157], [6.45, 1.191, 8.571], [2.089, 0.674, 2.828], [6.083, 8.122, 9.462], [7.615, 9.061, 4.963], [9.881, 1.988, 2.763], [6.85, 0.069, 1.285], [3.448, 4.334, 4.101], [5.657, 7.961, 2.088], [0.08, 8.217, 6.084], [8.196, 2.22, 0.494], [0.181, 4.143, 0.908]], "Si": [[3.239, 5.54, 5.205], [6.397, 0.006, 4.543], [4.297, 8.261, 5.626], [8.407, 7.991, 5.941], [2.396, 4.278, 2.85], [6.152, 1.297, 2.088], [9.144, 2.941, 7.032], [6.656, 8.504, 0.92], [6.256, 7.466, 7.969], [7.32, 3.051, 4.411], [2.555, 0.485, 6.676], [0.78, 0.911, 1.953], [0.369, 6.813, 5.009], [0.379, 0.612, 8.901], [9.566, 8.47, 0.803], [4.87, 1.683, 8.315], [6.456, 4.222, 1.741], [1.668, 7.274, 2.274], [7.585, 5.093, 8.836], [1.451, 3.216, 0.325], [7.82, 2.054, 8.944]], "Ti": [[0.523, 5.825, 9.631], [0.605, 2.733, 4.923], [4.506, 6.771, 2.793]]}}, "structure_relaxed_by_dft": {"cubic_cell_side_angstrom": 10.013, "positions_angstrom": {"Al": [[1.505, 8.164, 7.362], [1.856, 4.918, 7.301], [3.501, 9.818, 3.105], [5.523, 4.388, 6.91], [8.956, 3.168, 1.783], [3.995, 2.196, 1.077]], "N": [[0.639, 3.636, 6.599], [4.83, 9.459, 4.512], [1.609, 9.919, 7.935], [0.72, 7.285, 0.909], [2.635, 3.306, 1.512], [0.978, 1.515, 0.281], [5.67, 2.786, 1.417], [7.879, 3.563, 8.064], [9.219, 1.503, 8.048], [7.671, 3.876, 2.913], [4.244, 6.809, 4.67], [6.715, 1.427, 3.736], [6.319, 5.788, 7.9], [1.69, 6.006, 5.636], [8.72, 2.589, 5.358], [9.02, 5.969, 8.912]], "O": [[7.712, 8.049, 7.365], [4.131, 0.915, 7.061], [3.897, 1.422, 9.567], [1.902, 1.359, 5.54], [5.161, 8.068, 6.95], [0.725, 7.448, 3.585], [0.985, 4.087, 3.662], [2.825, 8.805, 6.113], [3.004, 8.225, 2.449], [6.249, 3.769, 5.391], [5.327, 5.3, 2.26], [1.652, 6.596, 8.176], [2.543, 5.883, 2.328], [7.12, 4.861, 0.398], [8.072, 7.875, 1.093], [3.698, 4.905, 6.636], [9.9, 9.574, 1.935], [1.745, 4.15, 9.01], [4.519, 0.789, 2.136], [4.994, 3.227, 8.04], [9.592, 9.275, 9.411], [8.763, 6.611, 5.145], [6.452, 1.194, 8.599], [2.049, 0.671, 2.844], [6.068, 8.164, 9.42], [7.606, 9.093, 5.038], [9.877, 2.019, 2.758], [6.782, 0.079, 1.281], [3.45, 4.318, 4.073], [5.609, 7.946, 2.032], [0.114, 8.201, 6.127], [8.177, 2.223, 0.5], [0.17, 4.149, 0.878]], "Si": [[3.255, 5.511, 5.187], [6.4, 10.009, 4.505], [4.321, 8.238, 5.599], [8.442, 8.006, 5.968], [2.365, 4.275, 2.849], [6.112, 1.323, 2.095], [9.133, 2.933, 7.025], [6.616, 8.527, 0.889], [6.289, 7.459, 7.959], [7.34, 3.052, 4.413], [2.602, 0.482, 6.692], [0.745, 0.93, 1.951], [0.401, 6.83, 5.024], [0.383, 0.604, 8.888], [9.538, 8.479, 0.803], [4.883, 1.682, 8.334], [6.459, 4.225, 1.743], [1.652, 7.292, 2.277], [7.58, 5.069, 8.838], [1.427, 3.196, 0.305], [7.823, 2.052, 8.952]], "Ti": [[0.531, 5.799, 9.652], [0.611, 2.734, 4.933], [4.476, 6.75, 2.747]]}}, "run_times": ["a learned potential's quench at 7 K/ps in LAMMPS, 4 melts to a run, 4 runs (399 to 402 atoms): 3,617 to 3,711 s each on 4 vCPUs (AMD EPYC).", "a learned potential's quench of 6 small cells in LAMMPS (82 atoms): 282 s on 4 vCPUs (AMD EPYC).", "r²SCAN relaxation, 6 runs (79 to 82 atoms): 19 to 64 s each on 16 vCPUs (AMD EPYC).", "r²SCAN single point, 6 runs (79 to 82 atoms): 8 to 25 s each on 16 vCPUs (AMD EPYC, Intel Xeon).", "HSE06 single point, 6 runs (79 to 82 atoms): 24 to 111 s each on 16 vCPUs (AMD EPYC, Intel Xeon)."]}